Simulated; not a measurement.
{"reaction": "Cu(acac)2 + BCl3 → Cu(acac)Cl + BCl2OC(CH3)(CHC(CH3)(O))", "what": "Exchange of ligands in the gas: acac on Cu changes places with Cl on the B of BCl3.", "abbreviations": {"acac": "acetylacetonate, C5H7O2"}, "about": "One reaction of two uncharged molecules in the gas. The first is a precursor for atomic layer or chemical vapour deposition, a fragment of one or the product of its earlier exchanges, and the other a co-reactant, etchant, by-product or radical that it may meet. Such reactions run where doses overlap, and are only analogues of those on a surface. The reaction was listed by rule, so the same pair may react faster in another way, and its molecules may never have been made. Each is taken as a monomer, though some, such as BH3 and many of Al's, dimerise. Formulas show which atoms are joined, and no multiple bonds.", "method": {"program": "PySCF 2.15.1, in Gaussian basis sets with density fitting. Elements beyond Kr have scalar-relativistic core potentials, and lighter ones no relativity.", "search": "The learned potential OrbMol-v2 searched each molecule's shapes, conformers and spins. It sought the path from random guesses with the bonds half made, and by drawing the free molecules together, and followed each saddle down on both sides. Isomers of one complex are taken to interconvert freely.", "structures": "The lowest few forms of each molecule and the lowest path's saddles were relaxed in ωB97X-D3(BJ), in def2-TZVP with def2-SVP on C and H. So were that path's intermediates, and the reactants' complex and the deepest one where the potential binds them by over 34 kJ/mol, in one whole spin. That functional also gave the harmonic vibrations (by finite differences), the dipoles, the Mayer bond orders and the Hirshfeld charges, whose free atoms are spherical, spin-restricted Hartree–Fock ones.", "energies": "Single points on those structures in def2-TZVPD, with no counterpoise correction. ωB97M-V is the main method, and each molecule has the spin that is lowest in it. Open shells are unrestricted, and so is a singlet saddle, pair's complex or molecule with a partly filled d shell, where ωB97X-D3(BJ) finds that lower. Those states were tested for stability only in that functional, from which the others start. The d⁰ molecules of Cr, Ru and Os were tested too, unless a doubt says otherwise, but are taken as open shells only where all four functionals prefer that by 8 kJ/mol or more, since exact exchange favours it. Other singlet molecules are restricted and untested. r²SCAN has no exact exchange, and usually puts barriers too low. Spin–orbit coupling is left out, but for the levels of free O, OH and halogen atoms, which are from separate first-order PBE0 runs in our DFT code.", "thermal_terms": "Ideal gases at 1 bar, of rigid rotors with unscaled harmonic vibrations, each in one conformer. The entropy of modes under about 100 cm⁻¹ is damped by Grimme's formula. All the methods share these terms."}, "known_errors": ["Against measurements on small molecules, ωB97M-V missed three of our five marks. Its reaction enthalpies are off by 7 kJ/mol on average (8%) in 27 cases with no transition metal, which passed, and by 20 (24%) in 14 with one, which missed. Its 16 rates of abstraction are off threefold on average, which passed. Its 12 other rates are off twentyfold, and their changes between like cases by 106%, which missed. The worst are its only two of transition metals: Ti(NMe2)4 with NH3 is ten million times too slow, for no known reason, and Fe(CO)4 with H2, which changes spin, 20,000 times too fast. Its 20 activation energies are off by 7 kJ/mol (42%), which missed. In that order CCSD(T), which lacks that Ti case, is off by 6%, 16%, elevenfold, eightfold and 21%. Four more cases have no calculated rate. Nearly all the rates are of silanes and germanes, and none is of Mo, W, Ru, Rh or Ir, nor of an exchange between centres, a silylation, an addition to an oxo or a transfer of O.", "In 47 random cases with a rate, most of them small, a separate search from other random starts gave one over ten times higher in 1 (2%), by 300,000 times, and over ten times lower in 2.", "DFT refines only the potential's lowest saddle for a stage, unless that fails. "], "molecules": {"Cu(acac)2": {"spin": "doublet", "reacting_bonds": ["Cu–O 1.92 Å, order 0.58; summed over that group's 2 donor atoms, 1.16"], "charges_e": ["Cu +0.65"], "dipole_D": 0.0, "symmetry_number": 4}, "BCl3": {"spin": "singlet", "reacting_bonds": ["B–Cl 1.74 Å, order 1.33"], "charges_e": ["B +0.16"], "dipole_D": 0.0, "symmetry_number": 6}, "Cu(acac)Cl": {"spin": "doublet", "reacting_bonds": ["Cu–Cl 2.11 Å, order 1.03"], "charges_e": ["Cu +0.61"], "dipole_D": 6.9, "symmetry_number": 2}, "BCl2OC(CH3)(CHC(CH3)(O))": {"spin": "singlet", "reacting_bonds": ["B–O 1.50 Å, order 0.91; summed over that group's 2 donor atoms, 1.82"], "charges_e": ["B +0.14"], "dipole_D": 7.62, "symmetry_number": 1}}, "reaction_enthalpy_at_298_K_kJ_mol": {"ωB97M-V": -79.1, "PW6B95-D3(BJ)": -77.5, "PBE0-D3(BJ)": -80.3, "r²SCAN-D4": -74.6, "range": "5.7 kJ/mol, 7% of their mean size", "signs": "agree"}, "of_which_zero_point_kJ_mol": 4.2, "reaction_entropy_at_298_K_J_mol_K": 15.4, "ωB97M-V_reaction_free_energy_at_1_bar_kJ_mol": {"100 °C": -84.9, "200 °C": -86.4, "300 °C": -87.8, "400 °C": -89.2}, "paths": [{"whole_spin": "doublet", "tries": 312, "path": "None was found, which doesn't show that the reaction is slow.", "lowest_complexes_found": [{"what": "the products' complex", "enthalpy_over_the_free_reactants_at_298_K_kJ_mol": {"ωB97M-V": -137.6, "PW6B95-D3(BJ)": -131.9, "PBE0-D3(BJ)": -133.1, "r²SCAN-D4": -126.3, "range": "11.3 kJ/mol, 9% of their mean size", "signs": "agree"}, "entropy_at_298_K_J_mol_K": -168.3, "parting": ["Cu–O 2.94 Å, order 0.00", "B–Cl 3.62 Å, order 0.04"], "forming": ["Cu–Cl 2.18 Å, order 0.85", "B–O 1.47 Å, order 0.98; summed over that group's 2 donor atoms, 1.92"], "other_bonds_between_the_two": ["Cu–Cl 2.48 Å, order 0.37"], "charge_on_the_first_reactants_atoms_e": 0.55, "spin_on_them": 0.88}, {"what": "the reactants' complex", "enthalpy_over_the_free_reactants_at_298_K_kJ_mol": {"ωB97M-V": -73.5, "PW6B95-D3(BJ)": -63.9, "PBE0-D3(BJ)": -66.2, "r²SCAN-D4": -59.3, "range": "14.2 kJ/mol, 22% of their mean size", "signs": "agree"}, "entropy_at_298_K_J_mol_K": -174.1, "parting": ["Cu–O 1.98 Å, order 0.49; summed over that group's 2 donor atoms, 0.80", "B–Cl 1.87 Å, order 1.05"], "forming": ["Cu–Cl 2.66 Å, order 0.21", "B–O 1.52 Å, order 0.69"], "charge_on_the_first_reactants_atoms_e": 0.39, "spin_on_them": 1.0}]}], "run_times": ["search over shapes, conformers and spins, with the learned potential OrbMol-v2 (29 atoms): 70 s on 16 vCPUs (Intel Xeon).", "ωB97X-D3(BJ) relaxations and vibrations, and single points in four functionals, in PySCF (29 atoms): 5,651 s on 16 vCPUs (AMD EPYC).", "search over shapes, conformers and spins, with the learned potential OrbMol-v2, 3 runs (4 to 17 atoms): 11 to 70 s each on 4 vCPUs (AMD EPYC, Intel Xeon).", "ωB97X-D3(BJ) relaxations and vibrations, and single points in four functionals, in PySCF (4 atoms): 66 s on 4 vCPUs (AMD EPYC).", "ωB97X-D3(BJ) relaxations and vibrations, and single points in four functionals, in PySCF, 2 runs (16 to 17 atoms): 1,466 to 1,655 s each on 8 vCPUs (AMD EPYC, Intel Xeon).", "search for a reaction's path, with the learned potential OrbMol-v2, 2 runs (33 atoms): 2,057 to 3,631 s each on 16 vCPUs (AMD EPYC).", "ωB97X-D3(BJ) relaxation of a complex, its vibrations, and single points in four functionals, in PySCF, 2 runs (33 atoms): 19,456 to 19,646 s each on 32 vCPUs (AMD EPYC)."]}